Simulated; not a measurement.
{"material": "P4₂/nmc ZrO₂(101) on I4₁/amd YVO₄(100)", "family": "junctions of semiconductors and insulators", "design": {"substrate": "YVO4", "film": "ZrO2 P4_2/nmc", "fit": 1}, "method": "One abrupt interface between two stoichiometric slabs in vacuum, at 0 K, with the film strained to the substrate. Each crystal was relaxed beforehand in r²SCAN+rVV10 in VASP. The learned potential PET-MAD ranked its faces and endings, and with D3 chose the arrangement, and but for a ferromagnet set the film's thinning and inner displacements and each slab's far face, which DFT holds as they are. r²SCAN+rVV10 in our DFT code (PAW, 480 eV, dipole correction) relaxed up to 6 Å on each side of the interface, and the same atoms of each slab alone, for up to three pairs of endings. The values are those of the pair with the highest work of separation less what its two cuts cost in the potential. Band edges are those of the unstrained bulk crystals in HSE06, plus any spin–orbit shift from r²SCAN in VASP, lined up by the atoms' potentials in each slab's middle, and followed to the interface along any field there.", "check_against_measurements": {"summary": "The valence offsets were compared with published measurements on 103 pairs, whatever face was measured, and the conduction offsets on 40, many of them derived from measured gaps. They were 0.91 and 0.93 eV off (root mean square). Half of the valence offsets were within 0.38 eV, but 19 missed by over 1 eV, and the worst by 3.9 eV. Sorted afterwards, those with a face that is said to be made neutral by a partly filled plane, or with a warning of a field, did no better than predicting no change, and those with a gap of over 6 eV were about 1.2 eV off. The work and the dipole are unchecked. About a fifth of the library was added after this comparison: most of its magnets, ordered alloys and semimetals, every crystal of over 24 atoms, and those with Pr, Nd or a noble gas.", "properties": {"valence offset": {"bar": "missed, with a mean error in a change of 0.92 eV, against a bar of 0.35 and 1.76 for predicting no change", "least_change_taken_as_resolved": "0.95 eV"}, "conduction offset": {"bar": "missed, with a mean error in a change of 0.70 eV, against a bar of 0.35 and 1.42 for predicting no change", "least_change_taken_as_resolved": "0.95 eV"}}}, "known_limit": "Our DFT code often warns that a k-mesh, which is shifted off Γ, lacks the crystal's symmetry. For 107 bulk crystals with that warning, the HSE06 gaps were within 0.1 eV of VASP's. Its effect on the slabs is untested.", "warnings": ["Nothing tests whether the two crystals would react, or whether this interface could be grown. Other faces, endings or oxygen contents can give very different values."], "substrate": {"formula": "YVO4", "space_group": "I4_1/amd", "lattice_lengths_A": [7.104, 7.104, 6.284], "face": "(100)", "cells_in_the_ending": 1, "outer_planes_before_relaxing": "O₂, Y₂V₂O₄ at 1.3 Å, O₂ at 2.6 Å", "hse06_gap_eV": 4.45, "spin_orbit_coupling_included": true, "bare_ionisation_energy_eV": 8.65, "bare_electron_affinity_eV": 4.2}, "film": {"formula": "ZrO2", "space_group": "P4_2/nmc", "lattice_lengths_A": [3.596, 3.596, 5.201], "face": "(101)", "cells_in_the_ending": 1, "outer_planes_before_relaxing": "O₂, Zr₂ at 0.9 Å, O₂ at 1.6 Å, O₂ at 3.1 Å", "hse06_gap_eV": 5.69, "spin_orbit_coupling_included": true, "bare_ionisation_energy_eV": 8.36, "bare_electron_affinity_eV": 2.67}, "fit": "2 cells of ZrO₂(101) on 1 of YVO₄(100), with [10-1] along [001], in 44.6 Å² and 156 atoms; the film is strained by −0.6% and −1.2% in the plane and +1.7% along its normal", "values": {"valence_offset_eV": -0.05, "conduction_offset_eV": 1.19, "work_of_separation_J_per_m2": 1.25, "shortest_distance_across_A": 2.1, "interface_dipole_eV": -0.34, "alignment": "between types I and II, as the two valence edges are nearly level"}, "standard_errors": {}, "definitions": {"valence_offset_eV": "The film's valence edge less the substrate's.", "conduction_offset_eV": "The film's conduction edge less the substrate's.", "work_of_separation_J_per_m2": "The energy to part the interface into two relaxed slabs, with the film still strained.", "shortest_distance_across_A": "The shortest distance between an atom of the substrate and one of the film.", "interface_dipole_eV": "How far joining raises the film's levels against the substrate's, from where a common vacuum level puts them."}, "search": ["the learned potential PET-MAD, with D3's dispersion, relaxed 32 placings, and has a work of separation of 1.27 J/m² for this one", "YVO₄ ends, before relaxing and in one cell of its face, in O₂, Y₂V₂O₄ at 1.3 Å, O₂ at 2.6 Å", "ZrO₂ ends, before relaxing and in one cell of its face, in O₂, Zr₂ at 0.9 Å, O₂ at 1.6 Å, O₂ at 3.1 Å"], "other_endings": [], "bonding": "shortest distance across 2.10 Å (Zr–O, the film's atom first); contacts within 1.17 times their covalent radii and 0.7 Å of both atoms' shortest: Zr–O 4.5 per nm² at 2.10–2.12 Å, O–Y 4.5 per nm² at 2.36–2.42 Å", "structure": {"cell_A": [[6.284, 0.0, 0.0], [0.0, 7.104, 0.0], [0.0, 0.0, 56.0]], "symbols": "O O Y Y V V O O O O O O O O Y Y V V O O O O O O O O Y Y V V O O O O O O O O Y Y V V O O O O O O O O Y Y V V O O O O O O O O Y Y V V O O O O O O O O Zr Zr O O O O Zr Zr O O O O Zr Zr O O O O Zr Zr O O O O Zr Zr O O O O Zr Zr O O O O Zr Zr O O O O Zr Zr O O O O Zr Zr O O O O Zr Zr O O O O Zr Zr O O O O Zr Zr O O O O Zr Zr O O O O Zr Zr O O", "substrate_atoms": 72, "positions_from_the_learned_potential_A": [[5.12, 3.55, 7.37], [5.88, 0.0, 7.37], [1.53, 7.1, 8.69], [3.18, 3.55, 8.69], [6.28, 3.55, 8.56], [4.73, 7.1, 8.56], [1.14, 2.25, 8.5], [3.58, 1.3, 8.5], [1.14, 4.85, 8.5], [3.58, 5.8, 8.5], [5.78, 7.1, 9.93], [5.22, 3.55, 9.93], [2.04, 7.1, 10.87], [2.68, 3.55, 10.87], [4.73, 3.55, 12.16], [6.27, 7.1, 12.16], [3.14, 7.1, 12.18], [1.58, 3.55, 12.18], [4.23, 5.8, 12.19], [0.48, 4.86, 12.19], [4.23, 1.31, 12.19], [0.49, 2.24, 12.19], [2.67, 3.55, 13.49], [2.05, 0.0, 13.49], [5.19, 3.55, 14.41], [5.81, 0.0, 14.41], [1.57, 0.0, 15.73], [3.14, 3.55, 15.73], [0.0, 3.55, 15.73], [4.71, 0.0, 15.73], [1.09, 2.24, 15.73], [3.62, 1.31, 15.73], [1.09, 4.87, 15.73], [3.62, 5.79, 15.73], [5.81, 0.0, 17.04], [5.19, 3.55, 17.04], [2.05, 0.0, 17.96], [2.67, 3.55, 17.96], [4.71, 3.55, 19.28], [0.0, 0.0, 19.28], [3.14, 0.0, 19.28], [1.57, 3.55, 19.28], [4.24, 5.79, 19.28], [0.48, 4.87, 19.28], [4.24, 1.31, 19.28], [0.48, 2.24, 19.28], [2.67, 3.55, 20.59], [2.05, 0.0, 20.59], [5.19, 3.55, 21.52], [5.81, 0.0, 21.52], [1.58, 0.0, 22.83], [3.15, 3.55, 22.8], [6.28, 3.56, 22.83], [4.74, 0.0, 22.85], [1.09, 2.25, 22.85], [3.63, 1.31, 22.84], [1.09, 4.86, 22.83], [3.64, 5.8, 22.84], [5.82, 7.1, 24.18], [5.17, 3.57, 24.12], [2.13, 7.1, 25.08], [2.72, 3.6, 25.04], [4.63, 3.66, 26.39], [0.08, 0.02, 26.5], [3.23, 0.13, 26.37], [1.44, 3.63, 26.17], [4.27, 5.9, 26.6], [0.35, 4.91, 26.06], [4.34, 1.41, 26.37], [0.42, 2.31, 26.19], [2.33, 3.75, 27.63], [2.1, 0.35, 27.61], [0.33, 3.85, 48.63], [3.16, 2.08, 48.44], [5.45, 2.08, 47.69], [2.23, 3.85, 47.78], [4.56, 3.85, 47.1], [1.03, 2.08, 46.84], [2.44, 3.85, 45.69], [5.19, 2.08, 45.43], [1.19, 2.08, 44.79], [4.32, 3.85, 44.81], [0.33, 3.86, 44.19], [3.07, 2.08, 43.9], [4.51, 3.85, 42.71], [0.92, 2.08, 42.41], [3.22, 2.08, 41.84], [0.09, 3.86, 41.78], [2.37, 3.85, 41.22], [5.08, 2.08, 40.9], [0.26, 3.85, 39.71], [2.96, 2.08, 39.41], [5.25, 2.08, 38.83], [2.12, 3.86, 38.77], [4.4, 3.85, 38.21], [0.83, 2.08, 37.89], [2.29, 3.85, 36.7], [4.99, 2.08, 36.4], [1.0, 2.08, 35.82], [4.15, 3.86, 35.77], [0.15, 3.85, 35.2], [2.86, 2.08, 34.89], [4.32, 3.85, 33.72], [0.77, 2.05, 33.37], [3.01, 2.07, 32.8], [6.18, 3.86, 32.76], [2.15, 3.86, 32.24], [4.91, 2.14, 31.92], [0.08, 3.98, 30.68], [2.81, 2.16, 30.38], [5.08, 2.04, 29.87], [1.82, 3.71, 29.65], [4.62, 3.76, 28.79], [0.62, 1.97, 29.0], [0.33, 0.3, 48.63], [3.16, 5.63, 48.44], [5.45, 5.63, 47.69], [2.23, 0.3, 47.78], [4.56, 0.3, 47.1], [1.03, 5.63, 46.84], [2.44, 0.3, 45.69], [5.19, 5.63, 45.43], [1.19, 5.63, 44.79], [4.32, 0.3, 44.81], [0.33, 0.3, 44.19], [3.07, 5.63, 43.9], [4.51, 0.3, 42.71], [0.92, 5.63, 42.41], [3.22, 5.63, 41.84], [0.09, 0.3, 41.78], [2.37, 0.3, 41.22], [5.08, 5.64, 40.9], [0.26, 0.3, 39.71], [2.96, 5.63, 39.41], [5.25, 5.63, 38.83], [2.12, 0.3, 38.77], [4.4, 0.3, 38.21], [0.83, 5.64, 37.89], [2.29, 0.3, 36.7], [4.99, 5.63, 36.4], [1.0, 5.63, 35.82], [4.15, 0.3, 35.77], [0.15, 0.3, 35.2], [2.86, 5.64, 34.89], [4.3, 0.32, 33.7], [0.72, 5.65, 33.4], [3.01, 5.61, 32.83], [6.15, 0.3, 32.79], [2.26, 0.27, 32.07], [4.82, 5.58, 31.88], [0.04, 0.24, 30.79], [2.73, 5.49, 30.11], [5.02, 5.62, 29.78], [1.86, 0.27, 29.71], [4.17, 0.33, 29.25], [0.35, 6.02, 28.66]], "relaxed_positions_A": [[5.12, 3.55, 7.37], [5.88, 0.0, 7.37], [1.53, 7.1, 8.69], [3.18, 3.55, 8.69], [6.28, 3.55, 8.56], [4.73, 7.1, 8.56], [1.14, 2.25, 8.5], [3.58, 1.3, 8.5], [1.14, 4.85, 8.5], [3.58, 5.8, 8.5], [5.78, 7.1, 9.93], [5.22, 3.55, 9.93], [2.04, 7.1, 10.87], [2.68, 3.55, 10.87], [4.73, 3.55, 12.16], [6.27, 7.1, 12.16], [3.14, 7.1, 12.18], [1.58, 3.55, 12.18], [4.23, 5.8, 12.19], [0.48, 4.86, 12.19], [4.23, 1.31, 12.19], [0.49, 2.24, 12.19], [2.67, 3.55, 13.49], [2.05, 0.0, 13.49], [5.19, 3.55, 14.41], [5.81, 0.0, 14.41], [1.57, 0.0, 15.73], [3.14, 3.55, 15.73], [0.0, 3.55, 15.73], [4.71, 0.0, 15.73], [1.09, 2.24, 15.73], [3.62, 1.31, 15.73], [1.09, 4.87, 15.73], [3.62, 5.79, 15.73], [5.81, 0.0, 17.04], [5.19, 3.55, 17.04], [2.05, 0.0, 17.96], [2.67, 3.55, 17.96], [4.71, 3.55, 19.28], [0.0, 0.0, 19.28], [3.14, 0.0, 19.28], [1.57, 3.55, 19.28], [4.24, 5.79, 19.28], [0.48, 4.87, 19.28], [4.24, 1.31, 19.28], [0.48, 2.24, 19.28], [2.67, 3.55, 20.59], [2.05, 0.0, 20.59], [5.19, 3.55, 21.52], [5.81, 0.0, 21.52], [1.59, 0.0, 22.83], [3.16, 3.55, 22.8], [6.29, 3.55, 22.82], [4.74, 0.0, 22.85], [1.1, 2.24, 22.85], [3.64, 1.31, 22.84], [1.1, 4.87, 22.83], [3.64, 5.8, 22.84], [5.81, 7.1, 24.18], [5.19, 3.56, 24.12], [2.14, 7.11, 25.07], [2.73, 3.61, 25.03], [4.63, 3.67, 26.39], [0.07, 0.02, 26.51], [3.22, 0.13, 26.37], [1.45, 3.64, 26.17], [4.26, 5.9, 26.6], [0.35, 4.92, 26.06], [4.33, 1.42, 26.38], [0.43, 2.3, 26.19], [2.32, 3.76, 27.63], [2.09, 0.33, 27.61], [0.31, 3.85, 48.63], [3.13, 2.08, 48.44], [5.43, 2.08, 47.69], [2.2, 3.85, 47.78], [4.54, 3.85, 47.1], [1.0, 2.07, 46.84], [2.41, 3.85, 45.69], [5.16, 2.08, 45.43], [1.17, 2.08, 44.79], [4.29, 3.85, 44.8], [0.3, 3.85, 44.19], [3.04, 2.07, 43.9], [4.48, 3.85, 42.71], [0.9, 2.08, 42.41], [3.19, 2.07, 41.83], [0.06, 3.85, 41.78], [2.34, 3.85, 41.21], [5.05, 2.08, 40.9], [0.23, 3.85, 39.71], [2.93, 2.08, 39.4], [5.22, 2.07, 38.83], [2.1, 3.85, 38.77], [4.38, 3.85, 38.21], [0.8, 2.08, 37.89], [2.26, 3.85, 36.7], [4.96, 2.08, 36.4], [0.97, 2.07, 35.82], [4.13, 3.85, 35.76], [0.13, 3.85, 35.2], [2.83, 2.08, 34.88], [4.29, 3.85, 33.71], [0.75, 2.05, 33.37], [2.99, 2.08, 32.8], [6.16, 3.86, 32.76], [2.13, 3.86, 32.21], [4.9, 2.13, 31.91], [0.04, 3.97, 30.68], [2.82, 2.17, 30.36], [5.07, 2.03, 29.86], [1.79, 3.71, 29.66], [4.64, 3.75, 28.75], [0.61, 1.97, 28.99], [0.31, 0.29, 48.63], [3.13, 5.63, 48.44], [5.43, 5.63, 47.69], [2.2, 0.3, 47.78], [4.54, 0.3, 47.1], [1.0, 5.62, 46.84], [2.41, 0.3, 45.69], [5.16, 5.63, 45.43], [1.17, 5.63, 44.79], [4.29, 0.3, 44.8], [0.3, 0.3, 44.19], [3.04, 5.63, 43.9], [4.48, 0.3, 42.71], [0.9, 5.63, 42.41], [3.19, 5.62, 41.83], [0.06, 0.3, 41.78], [2.34, 0.3, 41.21], [5.05, 5.63, 40.9], [0.23, 0.3, 39.71], [2.93, 5.63, 39.4], [5.22, 5.62, 38.83], [2.1, 0.3, 38.77], [4.38, 0.3, 38.21], [0.8, 5.63, 37.89], [2.26, 0.3, 36.7], [4.96, 5.63, 36.4], [0.97, 5.62, 35.82], [4.13, 0.3, 35.76], [0.13, 0.3, 35.2], [2.83, 5.63, 34.88], [4.27, 0.31, 33.69], [0.71, 5.65, 33.39], [2.99, 5.61, 32.83], [6.12, 0.3, 32.78], [2.24, 0.27, 32.05], [4.8, 5.58, 31.88], [0.02, 0.24, 30.78], [2.72, 5.48, 30.09], [5.01, 5.61, 29.77], [1.86, 0.28, 29.72], [4.17, 0.33, 29.23], [0.34, 6.02, 28.64]], "largest_force_eV_per_A": 0.015}, "run_times": ["structure search with the learned potential PET-MAD and D3 (156 atoms): 411 s on 16 vCPUs (AMD EPYC).", "r²SCAN+rVV10 potentials and edges of a bulk crystal in our DFT code, 2 runs (6 to 12 atoms): 4 to 9 s each on 16 vCPUs (AMD EPYC).", "HSE06 band edges of a bulk crystal in our DFT code, 2 runs (6 to 12 atoms): 6 to 21 s each on 16 vCPUs (AMD EPYC, Intel Xeon).", "r²SCAN+rVV10 relaxation of a slab in our DFT code, 3 runs (72 to 156 atoms): 51 to 302 s each on 16 vCPUs (AMD EPYC).", "r²SCAN+rVV10 single point of a slab in our DFT code, 3 runs (72 to 156 atoms): 49 to 199 s each on 16 vCPUs (AMD EPYC, Intel Xeon)."]}